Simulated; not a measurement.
{"subject": "Segregation of Ga to the (10-11)[1-210] symmetric tilt boundary of Ru (hcp)", "series": ["Guests at the (10-11)[1-210] symmetric tilt boundary of Ru (hcp), in which the guest changes", "Ga at the grain boundaries of Ru (hcp), in which the boundary changes", "Ga at the (10-11)[1-210] symmetric tilt boundary of hcp metals, in which the host changes"], "method": "Plane-wave PAW r²SCAN, at a cutoff of 450 eV, with no spin–orbit coupling, zero-point energy or entropy. The periodic cell has 140 sites and one guest for every 0.66 nm² of the boundary, 8.3 Å from its images. Its size is fixed, and its second boundary, whose atoms are held, is 14.4 Å away. The learned potential PET-MAD proposed forms at the boundary from 19 starts. r²SCAN relaxed 4 of those forms, mostly the likeliest to be lowest. The perfect crystal, in a cell of 96 sites, was searched likewise. The starts had the guest both on sites and in holes, and an atom that it replaces goes to the perfect crystal. A guest beside a vacancy wasn't tried, and a large one may lie lower there. Relaxations ran to 0.015 eV/Å, looser than the program's default, on 6 k-points with a Gaussian smearing of 0.25 eV. Each energy is a single point on 29 k-points, at a smearing of 0.15 eV, with a search for lower electronic states, extrapolated to no smearing. In those the program solves a few k-points and interpolates to the rest, which isn't its default, and the search's trials take a coarser mesh. The other cells' meshes are about as dense. The other methods are such single points on r²SCAN's lowest structures, scaled to their own volume of Ru: PBEsol (360 eV, lengths × 0.9954) and RPBE (360 eV, lengths × 1.0116). Neighbours are an element's atoms up to 1.25 times as far as its nearest. A segregation energy is a form's energy less that of the guest's lowest form in the perfect crystal, so a negative one means that the boundary binds it. Whether the guest would dissolve or precipitate isn't tested.", "known_errors": "In our tests on 14 cases in metals, twice the area moved the lowest segregation energy by 0.04 eV on average (6% of the mean size, and at most 0.20 eV), and the change in the work of separation by 0.05 eV on average (5% of the mean size, and at most 0.39 eV). Harder searches on other potentials found a form over 0.05 eV lower, in the bulk or at the boundary, in none of 40 random cases, and on the faces in 1 of 40.", "lab_check": "This sort missed its lab check, of segregation energies in metals. Differences between guests' enthalpies in one metal were off by 0.43 eV, or 139% of their measured size. The median of three of our higher-energy boundaries stood for a polycrystal. Ours is the lowest site's energy at 0 K, while a measurement is made hot, and averages over many sites.", "clean_boundary": {"method": "r²SCAN", "crystal": "hcp", "disorientation_deg": 57.59, "energy_J_m2": 0.591, "excess_volume_A": 0.06, "work_of_separation_J_m2": 5.73, "roomiest_hole_radius_A": 1.89, "roomiest_hole_radius_in_the_bulk_A": 1.89, "repeat_in_coincidence_cells": 1, "found_by": "A search of 1,969 trials on interatomic potentials, ranked by the learned PET-MAD, varied the grains' slide, the boundary's number of atoms and its repeat, at the crystal's composition. r²SCAN relaxed the lowest candidates, and this is the lowest of those that ended soundly, or the simplest that ties with it."}, "in_the_perfect_crystal": [{"form": "in place of Ru", "r²SCAN": {"site_without_the_guest": {"neighbours": "12 Ru at a mean 2.67 Å", "Voronoi_volume_A3": 13.5}, "guest_to_neighbours_A": {"Ru": [2.67, 2.67, 2.67, 2.67, 2.67, 2.67, 2.73, 2.73, 2.73, 2.73, 2.73, 2.73]}, "guest_Voronoi_volume_A3": 13.9, "largest_move_of_the_host_A": 0.03, "guest_Bader_charge_e": 0.44}}], "at_the_boundary": [{"form": "in place of Ru, on the plane (the tightest site)", "such_places_per_nm2": 7.6, "r²SCAN": {"site_without_the_guest": {"neighbours": "11 Ru at a mean 2.61 Å", "Voronoi_volume_A3": 13.0}, "guest_to_neighbours_A": {"Ru": [2.55, 2.55, 2.62, 2.62, 2.62, 2.62, 2.63, 2.67, 2.67, 2.71, 2.71]}, "guest_Voronoi_volume_A3": 13.3, "largest_move_of_the_host_A": 0.08, "guest_Bader_charge_e": 0.39, "segregation_energy_eV": -0.59}}, {"form": "in place of Ru, 2.3 Å from the plane", "such_places_per_nm2": 15.21, "r²SCAN": {"site_without_the_guest": {"neighbours": "12 Ru at a mean 2.69 Å", "Voronoi_volume_A3": 13.7}, "guest_to_neighbours_A": {"Ru": [2.53, 2.63, 2.64, 2.64, 2.71, 2.71, 2.72, 2.72, 2.75, 2.75, 2.94, 2.94]}, "guest_Voronoi_volume_A3": 14.2, "largest_move_of_the_host_A": 0.06, "guest_Bader_charge_e": 0.43}}, {"form": "in place of Ru, 1.9 Å from the plane", "such_places_per_nm2": 15.21, "r²SCAN": {"site_without_the_guest": {"neighbours": "12 Ru at a mean 2.68 Å", "Voronoi_volume_A3": 13.6}, "guest_to_neighbours_A": {"Ru": [2.59, 2.63, 2.63, 2.69, 2.69, 2.71, 2.73, 2.73, 2.76, 2.76, 2.77, 2.77]}, "guest_Voronoi_volume_A3": 14.0, "largest_move_of_the_host_A": 0.08, "guest_Bader_charge_e": 0.42}}, {"form": "in place of Ru, on the plane (the roomiest site)", "such_places_per_nm2": 7.6, "r²SCAN": {"site_without_the_guest": {"neighbours": "13 Ru at a mean 2.75 Å", "Voronoi_volume_A3": 14.1}, "guest_to_neighbours_A": {"Ru": [2.62, 2.62, 2.64, 2.73, 2.73, 2.76, 2.76, 2.76, 2.76, 2.92, 2.92, 2.92, 2.92]}, "guest_Voronoi_volume_A3": 14.6, "largest_move_of_the_host_A": 0.04, "guest_Bader_charge_e": 0.44}}], "lowest_form": {"segregation_energy_eV": {"r²SCAN": -0.59, "PBEsol": -0.6, "RPBE": -0.52}, "agreement": "The methods agree on the sign. In r²SCAN, PBEsol and RPBE the boundary binds the guest. They span 0.08 eV, or 13% of the largest."}, "cohesion": {"method": "The cell is parted at the weakest cut that was found for the clean boundary (others may be as weak) by 13 Å of vacuum, with a dipole correction, and relaxed. The change in the work of separation is the guest's energy on the faces less that in its lowest form at the boundary (Rice and Wang's measure), so a positive one strengthens it and a negative one embrittles it. This is ideal brittle parting, with no plasticity, and it matters only as far as the guest gathers there. r²SCAN relaxed 3 of the potential's forms on the faces.", "lab_check": "This sort passed its lab check, of the sign of a guest's effect on cohesion in metals. Most of those measurements are loose, and the size of the change is unchecked.", "with_the_guest_in_its_lowest_form_on_or_just_under_either_face": {"form": "in place of Ru, 0.2 Å beyond the outermost plane of a face", "r²SCAN": {"site_without_the_guest": {"neighbours": "8 Ru at a mean 2.63 Å"}, "guest_to_neighbours_A": {"Ru": [2.65, 2.67, 2.67, 2.71, 2.71, 2.76, 2.76, 2.76]}, "largest_move_of_the_host_A": 0.05, "guest_Bader_charge_e": 0.24, "change_in_work_function_eV": -0.04, "segregation_energy_eV": -1.63}, "change_in_work_of_separation_eV_per_guest": {"r²SCAN": -1.04, "PBEsol": -1.11, "RPBE": -1.02}, "at_this_coverage": {"r²SCAN": {"J_m2": -0.25, "percent_of_the_clean_work": -4.4}}, "agreement": "The methods agree on the sign. In r²SCAN, PBEsol and RPBE it lowers the work of separation of the boundary. They span 0.09 eV, or 8% of the largest."}, "with_the_guest_left_where_that_cut_finds_it": "the same form"}, "structure": {"about": "The lowest form at the boundary, relaxed in r²SCAN, in Å, from the guest outwards. The boundary is normal to z.", "cell": [[6.76, -4.863, 0.0], [6.76, 4.863, 0.0], [0.0, 0.0, 28.861]], "atoms": "Ga 0.00 0.00 0.00; Ru 0.00 1.17 2.27; Ru 0.00 1.17 -2.27; Ru -1.38 -1.14 1.91; Ru 1.38 -1.14 1.91; Ru 1.38 -1.14 -1.91; Ru -1.38 -1.14 -1.92; Ru 0.00 -2.63 0.00; Ru -1.32 2.32 0.00; Ru 1.32 2.32 0.00; Ru -2.71 0.06 0.00; Ru 2.71 0.06 0.00; Ru -2.69 -2.55 0.00; Ru 2.70 -2.55 0.00; Ru -2.70 1.15 2.28; Ru -2.70 1.15 -2.28; Ru 2.71 1.15 2.28; Ru 2.71 1.15 -2.28; Ru 0.00 3.72 1.87; Ru 0.00 3.72 -1.87; Ru -1.35 0.03 4.29; Ru -1.35 0.03 -4.29; Ru 1.35 0.03 4.29; Ru 1.35 0.03 -4.29; Ru 0.00 -2.23 3.96; Ru 0.00 -2.23 -3.96; Ru -1.35 -3.72 2.27; Ru -1.35 -3.72 -2.27; Ru 1.35 -3.72 2.27; Ru 1.36 -3.72 -2.27; Ru -4.05 -1.13 -1.90; Ru -4.05 -1.13 1.90; Ru 4.05 -1.13 1.90; Ru 4.05 -1.13 -1.90; Ru -1.35 2.64 3.98; Ru -1.35 2.64 -3.98; Ru 1.36 2.64 3.98; Ru 1.36 2.64 -3.98; Ru -2.69 -2.22 3.96; Ru -2.69 -2.22 -3.96; Ru 2.69 -2.22 3.96; Ru 2.69 -2.22 -3.96; Ru -5.38 0.05 0.00; Ru 5.38 0.05 0.00; Ru -4.05 0.02 4.30; Ru -4.05 0.02 -4.30; Ru 4.06 0.02 4.30; Ru 4.06 0.02 -4.30; Ru 0.00 1.51 6.01; Ru 0.00 1.51 -6.01; Ru 0.00 -1.11 6.36; Ru 0.00 -1.11 -6.36; Ru 0.00 -4.84 4.30; Ru 0.00 -4.84 -4.30; Ru -2.70 1.51 6.02; Ru -2.70 1.51 -6.02; Ru 2.71 1.51 6.02; Ru 2.71 1.51 -6.02; Ru -2.70 -1.11 6.36; Ru -2.70 -1.11 -6.36; Ru 2.71 -1.11 6.36; Ru 2.71 -1.11 -6.36; Ru -1.35 -3.35 6.02; Ru -1.35 -3.35 -6.02; Ru 1.35 -3.35 6.02; Ru 1.35 -3.35 -6.02; Ru -1.35 3.75 6.36; Ru -1.35 3.75 -6.36; Ru 1.36 3.75 6.36; Ru 1.36 3.75 -6.36; Ru -1.35 0.39 8.07; Ru 1.36 0.39 8.07; Ru -1.35 0.38 -8.07; Ru 1.36 0.39 -8.07; Ru -1.35 -2.23 8.41; Ru -1.35 -2.24 -8.41; Ru 1.36 -2.23 8.41; Ru 1.36 -2.24 -8.41; Ru 0.00 2.63 -8.41; Ru 0.00 2.63 8.41; Ru -4.05 0.39 8.06; Ru -4.05 0.39 -8.07; Ru 4.06 0.39 8.06; Ru 4.06 0.39 -8.06; Ru -2.70 2.63 8.41; Ru -2.70 2.63 -8.41; Ru 2.71 2.63 8.41; Ru 2.71 2.63 -8.41; Ru 0.00 -4.48 8.06; Ru 0.00 -4.48 -8.07; Ru 0.00 -0.75 10.13; Ru 0.00 -0.75 -10.13; Ru -2.70 -0.75 10.13; Ru -2.70 -0.75 -10.13; Ru 2.71 -0.75 -10.13; Ru 2.71 -0.75 10.13; Ru -1.35 1.50 10.46; Ru -1.35 1.50 -10.46; Ru 1.36 1.50 10.46; Ru 1.36 1.50 -10.46; Ru 0.00 -3.36 10.45; Ru 0.00 -3.36 -10.45; Ru -4.05 1.50 10.45; Ru -4.05 1.50 -10.45; Ru 4.06 1.50 10.45; Ru 4.06 1.50 -10.45; Ru -5.40 -0.75 10.13; Ru -5.40 -0.75 -10.13; Ru 5.41 -0.75 10.13; Ru 5.41 -0.75 -10.13; Ru -1.35 -1.88 12.15; Ru -1.35 -1.87 -12.15; Ru 1.36 -1.88 12.15; Ru 1.36 -1.88 -12.15; Ru 0.00 2.99 12.15; Ru 0.00 2.99 -12.15; Ru 0.01 0.41 -12.55; Ru 0.01 0.41 12.55; Ru -2.70 0.41 -12.55; Ru -2.70 0.41 12.55; Ru 2.71 0.41 -12.55; Ru 2.71 0.41 12.55; Ru -4.05 -1.87 12.15; Ru -4.05 -1.87 -12.15; Ru 4.06 -1.87 -12.15; Ru 4.06 -1.88 12.15; Ru -5.40 0.41 -12.55; Ru -5.40 0.41 12.55; Ru 5.41 0.41 -12.55; Ru 5.41 0.41 12.55; Ru -1.35 -0.78 14.43; Ru 1.36 -0.78 14.43; Ru -1.35 1.84 14.43; Ru 1.36 1.84 14.43; Ru 0.00 -3.02 14.43; Ru 0.01 4.08 14.43; Ru -4.05 -0.78 14.43; Ru 4.06 -0.78 14.43; Ru -4.05 1.84 14.43; Ru 4.06 1.84 14.43"}, "run_times": ["relaxations with the learned potential PET-MAD, which propose the guest's sites, 3 runs (96 to 140 atoms): 121 to 226 s each on 16 vCPUs (AMD EPYC, Intel Xeon).", "r²SCAN relaxation, 9 runs (96 to 140 atoms): 79 to 1,813 s each on 8 vCPUs (AMD EPYC, AMD EPYC 9755, Intel Xeon).", "r²SCAN single point, with a search for lower electronic states, in the DFT code, 2 runs (96 atoms): 659 to 4,047 s each on 8 vCPUs (AMD EPYC, Intel Xeon).", "PBEsol stresses of the perfect crystal, for its lattice, in the DFT code (2 atoms): 13 s on 16 vCPUs (AMD EPYC).", "PBEsol single point, with a search for lower electronic states, in the DFT code, 2 runs (96 atoms): 295 to 328 s each on 8 vCPUs (AMD EPYC).", "RPBE stresses of the perfect crystal, for its lattice, in the DFT code (2 atoms): 13 s on 16 vCPUs (AMD EPYC).", "RPBE single point, with a search for lower electronic states, in the DFT code, 2 runs (96 atoms): 255 to 539 s each on 8 vCPUs (AMD EPYC, Intel Xeon).", "r²SCAN single point, with a search for lower electronic states, in the DFT code (140 atoms): 46 s on one H100.", "r²SCAN single point, with a search for lower electronic states, in the DFT code, 5 runs (140 atoms): 1,218 to 3,765 s each on 16 vCPUs (AMD EPYC 9755, Intel Xeon).", "PBEsol single point, with a search for lower electronic states, in the DFT code, 2 runs (140 atoms): 22 to 36 s each on one H100.", "PBEsol single point, with a search for lower electronic states, in the DFT code, 2 runs (140 atoms): 20 to 44 s each on one H200.", "RPBE single point, with a search for lower electronic states, in the DFT code, 2 runs (140 atoms): 23 to 39 s each on one H100.", "RPBE single point, with a search for lower electronic states, in the DFT code, 2 runs (140 atoms): 31 to 36 s each on one H200.", "r²SCAN relaxation, 5 runs (140 to 141 atoms): 14 to 17 s each on one H100.", "r²SCAN single point, with a search for lower electronic states, in the DFT code (140 atoms): 73 s on one H200."]}